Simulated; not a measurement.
{"formula": "CoHf6Cl15", "space_group": "Im-3m", "property": "effective masses", "method": {"name": "r²SCAN without spin–orbit coupling or phonons, as the bare bands' conductivity masses, averaged over each edge's carriers at 300 K", "program": "The DFT code and BoltzTraP2 26.3.1", "known_error": "We have no test on the edges of a gap that may lie between d levels, whose masses depend strongly on the functional."}, "notes": ["The distance to the next band is the least at one k-point, among the states within 0.1 eV of the edge.", "Spin–orbit coupling splits a degenerate valence top, and in our tests on nine cubic crystals made the holes' density-of-states mass 1.8 times lighter.", "The remaining notes are on the crystal's structure and ground state.", "The gap of a halide in r²SCAN is typically 25 to 35% too narrow, by our tests.", "With spin–orbit coupling a gap in r²SCAN is usually too narrow, so it needn't be nearer the real one than the gap without."], "caution": "The crystal's structure or ground state is in some doubt; see the notes after the results.", "structure": {"cell": {"a": 10.17}, "sites": [["Co", "2a", 0, 0, 0], ["Hf", "12e", 0.2373, 0, 0], ["Cl", "6b", 0, 0.5, 0.5], ["Cl", "24h", 0, 0.2482, 0.2482]], "relaxed_in": "r²SCAN", "starting_structure": "a guess, made by putting other elements into another crystal's structure, and relaxing or resizing it with learned potentials"}, "values": {"electron_mass_mₑ": 1.3, "electron_density_of_states_mass_mₑ": 3.1, "effective_density_of_conduction_states_at_300_K_per_cm3": 1.4e+20, "conduction_bottom_at": "Γ", "distance_to_the_next_conduction_band_eV": 0.0, "hole_mass_mₑ": 1.2, "hole_density_of_states_mass_mₑ": 2.4, "effective_density_of_valence_states_at_300_K_per_cm3": 9.2e+19, "valence_top_at": "Γ", "distance_to_the_next_valence_band_eV": 0.0}, "ground_state": {"method": "r²SCAN", "program": "dft", "energy_above_hull_meV_per_atom": 0, "magnetic_order": "none"}, "notes_on_the_results": {"notes": ["Three bands meet at the conduction bottom, to within 5 meV.", "Three bands meet at the valence top, to within 5 meV.", "The remaining notes are on the crystal's structure and ground state.", "The ground state's band edges weren't searched for again with spin–orbit coupling, so its gap with that may be too wide."]}, "run_times": {"this_property": ["r²SCAN single point with band energies (22 atoms, 3×3×3 k-mesh, bands at 10 k-points): 30 s on 4 vCPUs (Intel Xeon).", "r²SCAN single point with band energies, 5 runs (22 atoms, 3×3×3 k-mesh): from 6 s (bands at 20 k-points) to 1.7 min (bands at 320 k-points) on 16 vCPUs, summing to 4.2 min.", "BoltzTraP2, band interpolation and Boltzmann transport (22 atoms, 7 bands, 192 irreducible k-points): 6 s on 4 vCPUs (Intel Xeon).", "Together these used 69 vCPU-minutes."]}}